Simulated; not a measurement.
{"formula": "YNi3Ga2", "space_group": "P-62m", "property": "Bader charges", "method": {"name": "r²SCAN, with Bader's analysis of the density", "program": "our DFT code", "known_error": "In our tests on over 100 crystals, our DFT code's and VASP's mean charges of an element differed by 0.01 e in the median, and by about 0.3 e at most, in perchlorates, where our DFT code's match a calculation with all the electrons."}, "notes": ["Sites are numbered by element in the order of the structure's list, and are given only where an element's atoms differ by 0.05 e or more.", "A Bader charge is not an oxidation state: in a salt it's usually smaller, and in an alloy it also counts how the atoms share the space.", "Our own script averages the atoms' charges, and gives any maximum of the density on a bond between two like atoms of a non-metal or metalloid to those atoms.", "Electrons between the atoms, as in an electride, count as an atom's unless the density has a maximum there."], "values": {"mean_charges_e": {"Y": 1.75, "Ni": -0.55, "Ga": -0.04}, "charges_of_unlike_sites_e": {"Ni1": -0.46, "Ni2": -0.6, "Ga1": -0.07, "Ga2": -0.02}, "mean_basin_volumes_Å3": {"Y": 14.7, "Ni": 14.4, "Ga": 15.3}}, "structure": {"cell": {"a": 8.72, "c": 4.037}, "sites": [["Y", "1a", 0, 0, 0], ["Y", "2d", "1/3", "2/3", 0.5], ["Ni", "3g", 0.29, 0, 0.5], ["Ni", "6j", 0.1716, 0.7981, 0], ["Ga", "3f", 0.4772, 0, 0], ["Ga", "3g", 0.7282, 0, 0.5]], "relaxed_in": "r²SCAN", "starting_structure": "a guess, made by putting other elements into another crystal's structure, and relaxing or resizing it with learned potentials"}, "ground_state": {"method": "r²SCAN", "program": "our DFT code", "energy_above_hull_meV_per_atom": 0, "magnetic_order": "none"}, "run_times": {"this_property": ["Our DFT code, r²SCAN single point with Bader charges (18 atoms, 432 k-points): 80 s on 4 vCPUs (AMD EPYC)."]}}